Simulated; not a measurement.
{"property": "segregation of a dopant, solute or vacancy to a planar fault", "host": "GaSb", "host_structure": "zinc-blende", "fault": "intrinsic stacking fault on (1 1 1)", "guest": "Y on a site of Ga, neutral", "series": ["Guests on sites of Ga at the intrinsic stacking fault on (1 1 1) in zinc-blende GaSb"], "definition": "A segregation energy is that of the cell with the guest at a site, less that with it at the reference, 13.7 Å from the fault's middle. A negative one means that the fault binds the guest. The record is for this charge alone, which needn't be the stable one.", "method": "r²SCAN, with plane waves and PAW, in a fixed periodic cell of 192 sites, in which the faults lie 28 Å apart and the guest 15.0 Å from its images. The learned potential PET-MAD, which knows no charge, relaxed 20 starts, with the guest or its neighbours pushed off each site. r²SCAN relaxed every atom, from each ideal site, shaken and without symmetry. The plane waves faded out smoothly about a cutoff of 360 eV, with Gaussian smearing of 0.01 eV, and energies are taken to zero width. The k-mesh was 2×2×1, shifted off Γ. The DFT code's search for lower electronic states ran on each final structure, and included magnetic ones. HSE06 and PBEsol repeated the main sites as single points on r²SCAN's structures, at 300 and 300 eV. The structures were scaled by 0.997 for PBEsol, which brings the pure host to that functional's own volume. There is no spin–orbit coupling, and no vibration or temperature. Neighbours are listed out to 3.24 Å, or to 1.22 times the nearest one's distance if that is more.", "known_errors": "No segregation energy has been checked against a measurement. Wider or longer cells moved ten guests' energies by 0.003 eV (3%) on average, and at most by 0.019. A search with about three times the starts, and harder shakes, changed one of 32 cases drawn at random by over 0.01 eV: an interstitial H, by 0.08. None of those guests had a lone pair.", "segregation_energy_on_the_site_nearest_the_fault's_middle_eV": {"r2SCAN": -0.184, "HSE06": -0.162, "PBEsol": -0.186}, "agreement": "The methods agree on the sign. They span 0.024, or 14% of their mean size.", "sites": [{"height_ang": 0.45, "segregation_energy_eV": {"r2SCAN": -0.184, "HSE06": -0.162, "PBEsol": -0.186}, "r2SCAN": {"without_the_guest": {"stacking": "hexagonal", "neighbours_ang": "3 Sb at 2.658, 1 Sb at 2.669", "bader_charge_e": 0.38}, "neighbours_ang": "3 Sb at 2.933, 1 Sb at 2.951", "move_off_the_site_ang": 0.1, "bader_charge_e": 1.71, "gap_on_a_mesh_that_misses_the_band_edges_eV": 1.06}}, {"height_ang": -3.12, "segregation_energy_eV": {"r2SCAN": -0.086, "HSE06": -0.075, "PBEsol": -0.093}, "r2SCAN": {"without_the_guest": {"stacking": "hexagonal", "neighbours_ang": "3 Sb at 2.656, 1 Sb at 2.670", "bader_charge_e": 0.38}, "neighbours_ang": "1 Sb at 2.919, 3 Sb at 2.929", "move_off_the_site_ang": 0.01, "bader_charge_e": 1.71, "gap_on_a_mesh_that_misses_the_band_edges_eV": 1.08}}, {"height_ang": 4.0, "segregation_energy_eV": {"r2SCAN": -0.104}, "r2SCAN": {"without_the_guest": {"stacking": "cubic", "neighbours_ang": "4 Sb at 2.656", "bader_charge_e": 0.38}, "neighbours_ang": "3 Sb at 2.929, 1 Sb at 2.964", "move_off_the_site_ang": 0.16, "bader_charge_e": 1.72, "gap_on_a_mesh_that_misses_the_band_edges_eV": 1.06}}, {"height_ang": 11.08, "segregation_energy_eV": {"r2SCAN": -0.002}, "r2SCAN": {"without_the_guest": {"stacking": "cubic", "neighbours_ang": "4 Sb at 2.655", "bader_charge_e": 0.38}, "neighbours_ang": "4 Sb at 2.929", "move_off_the_site_ang": 0.02, "bader_charge_e": 1.71, "gap_on_a_mesh_that_misses_the_band_edges_eV": 1.05}}, {"height_ang": -13.74, "role": "the reference", "stands_at_eV": 0.0, "r2SCAN": {"without_the_guest": {"stacking": "cubic", "neighbours_ang": "4 Sb at 2.655", "bader_charge_e": 0.38}, "neighbours_ang": "4 Sb at 2.929", "move_off_the_site_ang": 0.02, "bader_charge_e": 1.71, "gap_on_a_mesh_that_misses_the_band_edges_eV": 1.05}}], "change_in_the_fault's_energy_for_each_percent_of_those_sites_mJ_per_m2": {"about": "It's an estimate for dilute guests spread at random, with no segregation. One part sums the energies on the 3 atomic planes of Ga nearest the fault, and is uncertain by about 0.1, from the reference alone. The other is from the clean fault's energies in the DFT code under biaxial strains of ±2%, as each per cent changes the lattice by +0.152%, taken as alike along all axes.", "r2SCAN": -2.8, "its_parts": {"from_the_sites": -3.7, "from_the_lattice": 0.9}}, "relaxation_volume_at_the_reference_from_the_cell's_pressure_r2SCAN_ang3": 26.2, "clean_fault_r2SCAN": {"energy_mJ_per_m2": 48.8, "expansion_along_the_normal_ang": 0.031, "volume_for_each_site_ang3": 28.86}, "perfect_crystal_r2SCAN": {"space_group": "F-43m (216)", "unstrained_cell_to_which_the_indices_refer": {"a_ang": 6.132, "b_ang": 6.132, "c_ang": 6.132, "alpha": 90.0, "beta": 90.0, "gamma": 90.0}, "bulk_modulus_at_fixed_shape_and_sites_GPa": 54, "unstrained_gap_eV": 0.42}, "structures_r2SCAN": {"about": "The atoms are those nearest the guest, in Å from it, with z along the fault's normal.", "cell_ang": [[13.009, -7.511, 0.0], [0.0, 15.021, 0.0], [0.0, 0.0, 28.356]], "at_a_height_of_0.45_ang": ["Y 0.000 0.000 0.000", "Sb -2.419 -1.397 -0.892", "Sb 0.003 2.794 -0.891", "Sb 2.421 -1.395 -0.891", "Sb 0.004 0.002 2.951", "Sb 0.002 0.001 -4.302", "Ga -2.221 -1.283 -3.526", "Ga 0.003 2.569 -3.525", "Ga 2.227 -1.282 -3.525", "Ga -2.216 -3.828 0.099", "Ga -4.423 -0.006 0.099", "Ga -2.204 3.836 0.099", "Ga 2.220 -3.827 0.099", "Ga 2.208 3.836 0.099", "Ga 4.426 -0.006 0.099", "Ga -2.188 -1.263 3.708", "Ga 0.004 2.533 3.708", "Ga 2.196 -1.263 3.708"], "at_the_reference": ["Y 0.000 0.000 0.000", "Sb 0.001 -2.751 -1.005", "Sb 2.383 1.376 -1.004", "Sb -2.382 1.377 -1.004", "Sb 0.001 0.001 2.930", "Ga -2.198 -3.821 -0.024", "Ga -4.408 0.008 -0.024", "Ga -2.207 -1.274 3.598", "Ga 2.199 -3.822 -0.023", "Ga 2.211 3.816 -0.024", "Ga 4.410 0.008 -0.023", "Ga -2.211 3.816 -0.024", "Ga 2.209 -1.274 3.599", "Ga 0.001 2.551 3.598", "Ga 0.000 -2.554 -3.633", "Ga -2.213 1.280 -3.632", "Ga 2.214 1.280 -3.633"]}, "run_times": ["r²SCAN relaxation of the perfect crystal, in the DFT code (2 atoms): 9 s on 8 vCPUs (AMD EPYC).", "r²SCAN relaxation of a fault, with single points of it and of the perfect crystal, in the DFT code (16 atoms): 70 s on 16 vCPUs (AMD EPYC).", "a search of a guest's sites and forms on the learned potential PET-MAD (192 atoms): 128 s on 16 vCPUs (AMD EPYC).", "r²SCAN runs of the wide cell without a guest, in the DFT code, 2 runs (192 atoms): 67 to 234 s each on 16 vCPUs (AMD EPYC, AMD EPYC 9755).", "r²SCAN relaxation and single point of a guest at one site, in the DFT code, 5 runs (192 atoms): 655 to 2,124 s each on 16 vCPUs (AMD EPYC, Intel Xeon).", "HSE06 single points on r²SCAN's structures, in the DFT code (192 atoms): 97 s on one H100.", "PBEsol search for the perfect crystal's volume, in the DFT code (2 atoms): 5 s on 8 vCPUs (AMD EPYC).", "PBEsol single points on r²SCAN's structures, in the DFT code, 3 runs (192 atoms): 373 to 512 s each on 16 vCPUs (AMD EPYC 9755, Intel Xeon 6975P-C)."]}